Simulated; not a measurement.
{"title": "Ordered monolayers of R–PO(OH)₂ (R = 1H,1H,2H,2H-perfluorohexyl) on bare TiN(100)", "method": "Plane-wave PAW DFT in VASP 6.6.1, at 0 K with no vibrations. rev-vdW-DF2 relaxed the structures, and r²SCAN+rVV10, optB88-vdW and BEEF-vdW are single points on those. The three vdW-DFs use VASP's recommended PAW datasets at 500 eV, and r²SCAN+rVV10 harder ones at 600 eV. The single points have real-space projectors, a dipole correction and on a metal a finer mesh of k-points than the relaxations. Smearing is Gaussian, of 0.15 eV on a metal and otherwise 0.03, and energies are extrapolated to none. At each density, rigid molecules with extended chains were packed from random starts, the learned potential PET-MAD-S with D3 relaxed and varied the best of those, and DFT relaxed the lowest few. The free molecule is the lowest of up to four conformers, with its chain extended. A second search on the potential began from the lowest arrangements of the heads and their protons that it had found with ethyl tails. Where a layer seemed to lie too high it had a further start, which was built from a like layer with another tail or on a like face, or came from a longer search on the potential.", "known_errors": "This kind of calculation missed our marks against measured monolayers, each of which was compared at its measured density, or else at the one with the lowest energy per molecule. For 33 layers the change of work function was off by 0.5 to 0.6 eV (69 to 87%, by the functional), mostly too negative, which is about as poor as guessing one value. Only 8 of those were measured from a clean face, and there rev-vdW-DF2 was off by 0.4 eV (56%). The tilts of 22 were off by 23° (109%), mostly too large. The thicknesses of 13 were off by 18%, and the densities of 18 by 19%, both mostly too small. The energies are unchecked. A second, harder search of 55 random layers found a packing over 0.1 eV lower for 3 of them, by up to 0.3 eV (16%). It moved their changes of work function, which depend strongly on the packing, by about 0.14 eV (12%) on average, and by up to 1.6 eV. Finer k-points moved 16 layers' energies by at most 0.02 eV (0.3% on average). The layer is a perfect crystal with at most three molecules in its cell, on a flat face. So small a cell can space the heads unevenly, which overstates a layer's crowding. A real layer has disordered chains, domains and pinholes, and may rebuild the face, as thiolates do on Cu, Ag and Au by binding adatoms. The search started from the stated form of the head, with acidic protons free to move, so another form may be lower. No barrier to forming the layer, or to its falling apart, was calculated. The energies leave out the entropy that a gas loses on binding, and any solvent, so they don't by themselves say which density forms. ", "face": {"name": "bare TiN(100)", "made": "The slab was cut from the bulk crystal, with 4 atomic layers. The lowest 2 are held at the bulk's places. It keeps the lattice constants of r²SCAN+rVV10, and was relaxed again in each layer's own cell."}, "molecule": {"formula": "C₆H₆F₉O₃P", "smiles": "OP(=O)(O)CCC(F)(F)C(F)(F)C(F)(F)C(F)(F)F", "R": "1H,1H,2H,2H-perfluorohexyl"}, "equation": "R–PO(OH)₂ → RPO₃H* + ½ H₂", "notation": "* marks what is on the face, and a negative energy is downhill from the clean face and the gas. A tilt is from the face's normal, and the thickness runs from the clean face's highest atom to each molecule's highest, both other than H, and is averaged over the cell's molecules. The change of work function is that of the vacuum level over the face, against that under the slab.", "layers": [{"molecules_per_nm²": 3.74, "area_per_molecule_Å²": 26.8, "molecules_in_the_cell": 2, "k_points": "7×5", "energy_of_the_equation_per_molecule_eV": {"rev-vdW-DF2": -3.5, "r²SCAN+rVV10": -3.93, "optB88-vdW": -3.97, "BEEF-vdW": -3.22}, "energy_per_area_in_rev-vdW-DF2_eV_per_nm²": -13.1, "change_of_work_function_eV": {"rev-vdW-DF2": 2.15, "r²SCAN+rVV10": 2.31, "optB88-vdW": 2.2, "BEEF-vdW": 2.3}, "work_function_of_the_clean_slab_eV": {"rev-vdW-DF2": 3.19, "r²SCAN+rVV10": 2.78, "optB88-vdW": 3.18, "BEEF-vdW": 3.14}, "tilt_of_each_tail_degrees": [30, 23], "thickness_Å": 11.1, "gauche_bonds_within_the_cell's_tails": 0, "each_molecule's_bonds_to_the_face_Å": ["O–Ti 2.02, O–Ti 2.14", "O–Ti 2.03, O–Ti 2.17"], "packings_relaxed_with_the_potential": 238, "DFT's_other_packings_above_it_eV_per_molecule": [0.18, 0.38]}, {"molecules_per_nm²": 3.2, "area_per_molecule_Å²": 31.2, "molecules_in_the_cell": 2, "k_points": "5×6", "energy_of_the_equation_per_molecule_eV": {"rev-vdW-DF2": -3.42, "r²SCAN+rVV10": -3.82, "optB88-vdW": -3.87, "BEEF-vdW": -3.16}, "energy_per_area_in_rev-vdW-DF2_eV_per_nm²": -10.9, "change_of_work_function_eV": {"rev-vdW-DF2": 1.53, "r²SCAN+rVV10": 1.67, "optB88-vdW": 1.57, "BEEF-vdW": 1.67}, "work_function_of_the_clean_slab_eV": {"rev-vdW-DF2": 3.19, "r²SCAN+rVV10": 2.79, "optB88-vdW": 3.19, "BEEF-vdW": 3.15}, "tilt_of_each_tail_degrees": [41, 43], "thickness_Å": 10.0, "gauche_bonds_within_the_cell's_tails": 0, "each_molecule's_bonds_to_the_face_Å": ["O–Ti 2.05, O–Ti 2.12", "O–Ti 2.05, O–Ti 2.13"], "packings_relaxed_with_the_potential": 240, "DFT's_other_packings_above_it_eV_per_molecule": [0.12, 0.14, 0.24, 0.38]}, {"molecules_per_nm²": 2.8, "area_per_molecule_Å²": 35.7, "molecules_in_the_cell": 1, "k_points": "7×8", "energy_of_the_equation_per_molecule_eV": {"rev-vdW-DF2": -3.17, "r²SCAN+rVV10": -3.58, "optB88-vdW": -3.61, "BEEF-vdW": -3.03}, "energy_per_area_in_rev-vdW-DF2_eV_per_nm²": -8.9, "change_of_work_function_eV": {"rev-vdW-DF2": 0.55, "r²SCAN+rVV10": 0.65, "optB88-vdW": 0.59, "BEEF-vdW": 0.7}, "work_function_of_the_clean_slab_eV": {"rev-vdW-DF2": 3.19, "r²SCAN+rVV10": 2.79, "optB88-vdW": 3.19, "BEEF-vdW": 3.15}, "tilt_of_each_tail_degrees": [48], "thickness_Å": 9.4, "gauche_bonds_within_the_cell's_tails": 0, "each_molecule's_bonds_to_the_face_Å": ["O–Ti 2.08, O–Ti 2.09"], "packings_relaxed_with_the_potential": 236, "DFT's_other_packings_above_it_eV_per_molecule": [0.05, 0.07, 0.16]}], "between_the_densities": {"molecules_per_nm²_with_the_lowest_energy_per_molecule": {"rev-vdW-DF2": 3.74, "r²SCAN+rVV10": 3.74, "optB88-vdW": 3.74, "BEEF-vdW": 3.74}, "one_density_is_within_0.05_eV_of_the_lowest_in_every_method": true, "energy_of_each_added_molecule_eV": {"from 2.80 to 3.20 per nm²": {"rev-vdW-DF2": -5.2, "r²SCAN+rVV10": -5.5, "optB88-vdW": -5.7, "BEEF-vdW": -4.1}, "from 3.20 to 3.74 per nm²": {"rev-vdW-DF2": -4.0, "r²SCAN+rVV10": -4.6, "optB88-vdW": -4.6, "BEEF-vdW": -3.6}}, "note": "An added molecule's energy is a small difference between two layers, which magnifies their errors several times."}, "structure_of_one_layer": {"molecules_per_nm²": 3.2, "cell_Å": [[-5.799, 7.456, 0.0], [-5.799, -3.314, 0.0], [0.0, 0.0, 36.0]], "atoms_Å": ["Ti -6.21 -1.24 1.00 held", "N -4.14 -0.83 1.00 held", "Ti -4.14 -0.83 3.11 held", "N -2.07 -0.41 3.11 held", "Ti -2.09 -0.43 5.22", "N 0.00 0.00 5.25", "Ti 0.01 0.00 7.23", "N -2.92 3.70 7.31", "Ti -4.56 1.24 1.00 held", "N -2.49 1.66 1.00 held", "Ti -2.49 1.66 3.11 held", "N -6.21 -1.24 3.11 held", "Ti -6.19 -1.23 5.23", "N -4.14 -0.83 5.26", "Ti -4.15 -0.81 7.39", "N -7.03 2.91 7.34", "Ti -9.53 4.56 1.00 held", "N -7.46 4.97 1.00 held", "Ti -7.46 4.97 3.11 held", "N -5.38 5.38 3.11 held", "Ti -5.38 5.38 5.24", "N -9.12 2.49 5.26", "Ti -9.11 2.47 7.37", "N -6.22 -1.26 7.36", "Ti -2.07 -0.41 1.00 held", "N 0.00 0.00 1.00 held", "Ti 0.00 0.00 3.11 held", "N -9.53 4.56 3.11 held", "Ti -9.51 4.56 5.24", "N -7.45 4.97 5.26", "Ti -7.46 4.99 7.37", "N -4.55 1.26 7.36", "Ti -7.04 2.90 1.00 held", "N -4.97 3.31 1.00 held", "Ti -4.97 3.31 3.11 held", "N -2.90 3.73 3.11 held", "Ti -2.88 3.75 5.22", "N -6.63 0.83 5.26", "Ti -6.62 0.81 7.39", "N -9.54 4.55 7.34", "Ti -5.38 5.38 1.00 held", "N -9.11 2.49 1.00 held", "Ti -9.11 2.49 3.11 held", "N -7.04 2.90 3.11 held", "Ti -7.06 2.90 5.24", "N -4.97 3.31 5.25", "Ti -4.98 3.31 7.24", "N -2.05 -0.39 7.31", "Ti -2.90 3.73 1.00 held", "N -6.63 0.83 1.00 held", "Ti -6.63 0.83 3.11 held", "N -4.56 1.24 3.11 held", "Ti -4.58 1.23 5.22", "N -2.49 1.66 5.24", "Ti -2.49 1.66 7.22", "N -5.39 5.38 7.37", "O -6.86 0.77 9.43", "P -7.70 1.76 10.22", "O -8.95 2.31 9.48", "O -6.80 2.99 10.68", "C -8.35 0.93 11.70", "C -7.40 0.05 12.52", "C -6.43 0.84 13.38", "F -5.40 1.36 12.61", "F -7.06 1.91 13.98", "C -5.78 -0.02 14.51", "F -6.77 -0.56 15.27", "F -5.09 -1.04 13.90", "C -4.79 0.73 15.47", "F -3.78 1.27 14.73", "F -5.46 1.73 16.11", "C -4.14 -0.16 16.58", "F -3.25 0.61 17.27", "F -5.07 -0.61 17.45", "F -3.48 -1.21 16.06", "H -7.04 3.85 10.19", "H -8.84 1.69 12.33", "H -9.16 0.29 11.30", "H -8.00 -0.58 13.19", "H -6.81 -0.62 11.87", "O -9.71 6.67 9.43", "P -8.87 5.69 10.23", "O -7.62 5.14 9.49", "O -9.75 4.47 10.73", "C -8.30 6.53 11.72", "C -7.65 5.57 12.74", "C -6.60 6.29 13.56", "F -5.63 6.82 12.74", "F -7.16 7.36 14.25", "C -5.88 5.38 14.59", "F -6.82 4.79 15.40", "F -5.24 4.38 13.88", "C -4.81 6.06 15.50", "F -3.83 6.61 14.71", "F -5.40 7.05 16.23", "C -4.09 5.12 16.53", "F -3.15 5.84 17.19", "F -4.96 4.62 17.42", "F -3.47 4.09 15.90", "H -9.55 3.60 10.24", "H -7.57 7.27 11.36", "H -9.14 7.08 12.16", "H -8.41 5.15 13.42", "H -7.14 4.72 12.25"]}, "run_times": ["rev-vdW-DF2 relaxation of a molecule in VASP, with the learned potential PET-MAD-S choosing the steps, 4 runs (25 atoms): 534 to 1,368 s each on 32 vCPUs (AMD EPYC, Intel Xeon).", "single points of a molecule in VASP, in rev-vdW-DF2, optB88-vdW, BEEF-vdW (25 atoms): 725 s on 32 vCPUs (AMD EPYC).", "single points of a molecule in VASP, in r²SCAN+rVV10 (25 atoms): 370 s on 32 vCPUs (AMD EPYC).", "rev-vdW-DF2 relaxation of a molecule in VASP, with the learned potential PET-MAD-S choosing the steps (2 atoms): 160 s on 8 vCPUs (AMD EPYC).", "single points of a molecule in VASP, in rev-vdW-DF2, optB88-vdW, BEEF-vdW (2 atoms): 206 s on 8 vCPUs (AMD EPYC).", "single points of a molecule in VASP, in r²SCAN+rVV10 (2 atoms): 183 s on 8 vCPUs (AMD EPYC).", "search over packings with the learned potential PET-MAD-S and D3, 12 runs (72 to 104 atoms): 361 to 777 s each on 32 vCPUs (AMD EPYC, Intel Xeon).", "rev-vdW-DF2 relaxation in VASP, with the learned potential PET-MAD-S choosing the steps, 14 runs (56 to 104 atoms): 1,567 to 7,547 s each on 32 vCPUs (AMD EPYC, Intel Xeon).", "rev-vdW-DF2 relaxation in VASP, with the learned potential PET-MAD-S choosing the steps, 5 runs (32 to 48 atoms): 1,039 to 2,182 s each on 16 vCPUs (AMD EPYC, Intel Xeon).", "single points in VASP, in rev-vdW-DF2, optB88-vdW, BEEF-vdW, 5 runs (56 to 104 atoms): 2,463 to 5,425 s each on 32 vCPUs (AMD EPYC).", "single points in VASP, in r²SCAN+rVV10, 6 runs (32 to 104 atoms): 3,814 to 16,156 s each on 32 vCPUs (AMD EPYC).", "single points in VASP, in rev-vdW-DF2, with spin, 3 runs (56 to 104 atoms): 1,059 to 3,171 s each on 32 vCPUs (AMD EPYC).", "single points in VASP, in rev-vdW-DF2, optB88-vdW, BEEF-vdW, 3 runs (32 to 48 atoms): 2,906 to 4,031 s each on 16 vCPUs (AMD EPYC).", "search over packings with the learned potential PET-MAD-S and D3, 6 runs (44 to 56 atoms): 164 to 626 s each on 16 vCPUs (AMD EPYC)."]}